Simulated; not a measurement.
{"formula": "MgMnGa4Se8", "space_group": "C2", "property": "orbital make-up of the electronic states", "method": {"name": "r²SCAN+rVV10, with Löwdin's projections of the states", "program": "our DFT code", "known_error": "In our tests on 61 crystals, our DFT code and VASP agreed within 0.05 eV on a centre and 1 point on a share nine times in ten, but another choice of orbitals often changes a share by 10 to 60% of itself, and typically moves a centre by 0.1 eV, or by 0.3 for an early metal's d and 0.7 for a metal's p."}, "notes": ["Our DFT code projects the states on free atoms' orbitals, made orthogonal by Löwdin's method, and our own script averages over energy, so counts and shares are approximate.", "A shell's centre is the mean energy of the middle 80% of its filled states, over all its element's atoms, and its marks are the means around their 10% and 90% points. Its count includes its share of the bonds, so a formally empty shell has one too.", "Energies are from the valence-band top, and states are counted down to −12 eV, or −17 for Ga 4s, Ga 4p and Se 4p. A shell may have gaps between its marks, so its centre is a mean and needn't be a level. Weight in a distant band can pull a mark far out, and the centre too.", "The shares of the highest filled and the lowest empty state are means over any states that are degenerate with them. Those within 0.3 eV can differ, since a flatter band nearby can outweigh that state.", "The rest of the states lies in shells that aren't named, such as most elements' outer s, or in no orbital, as between the atoms. Most metals' empty p shells aren't projected on, so their neighbours' counts and shares take in part of that weight.", "These states are calculated without spin–orbit coupling, which would split Se 4p.", "The remaining notes are on the crystal's structure and ground state.", "Without a U, the gap in r²SCAN+rVV10 of a compound with moments on an open d shell can be several times too narrow.", "r²SCAN+rVV10 can choose the wrong magnetic order, or give one to a crystal that really has none."], "values": {"filled_shells": {"Mn 3d": {"electrons_per_atom": 5.3, "centre_eV": -2.53, "lower_mark_eV": -3.6, "upper_mark_eV": -0.7}, "Ga 4s": {"electrons_per_atom": 1.0, "centre_eV": -7.08, "lower_mark_eV": -13.2, "upper_mark_eV": -4.4}, "Ga 4p": {"electrons_per_atom": 1.7, "centre_eV": null, "lower_mark_eV": null, "upper_mark_eV": -1.6}, "Se 4p": {"electrons_per_atom": 4.6, "centre_eV": -2.27, "lower_mark_eV": -5.1, "upper_mark_eV": -0.6}}, "shares_within_0.3_eV_of_the_valence_band_top_percent": {"Se 4p": 80, "Mn 3d": 14, "Ga 4p": 3, "the rest": 3}, "shares_within_0.3_eV_of_the_conduction_band_bottom_percent": {"Mn 3d": 51, "Ga 4s": 17, "Se 4p": 15, "Ga 4p": 5, "the rest": 12}, "shares_of_the_highest_filled_state_percent": {"Se 4p": 80, "Mn 3d": 13, "Ga 4p": 3, "the rest": 3}, "shares_of_the_lowest_empty_state_percent": {"Ga 4s": 31, "Se 4p": 22, "Mn 3d": 8, "the rest": 39}}, "structure": {"cell": {"a": 8.037, "b": 10.772, "c": 8.038, "beta": 90}, "sites": [["Mg", "2a", 0, 0, 0], ["Mn", "2b", 0, 0.499, 0.5], ["Ga", "2a", 0, 0.4986, 0], ["Ga", "2b", 0, 1.0004, 0.5], ["Ga", "4c", 0.2504, 0.7496, 0.2517], ["Se", "4c", 0.0088, 0.1361, 0.2621], ["Se", "4c", 0.0072, 0.6333, 0.7592], ["Se", "4c", 0.2387, 0.3631, 0.0074], ["Se", "4c", 0.2401, 0.8657, 0.5088]], "relaxed_in": "r²SCAN+rVV10", "starting_structure": "a guess, made by putting other elements into another crystal's structure, and relaxing or resizing it with learned potentials"}, "ground_state": {"method": "r²SCAN+rVV10", "program": "our DFT code", "energy_above_hull_meV_per_atom": 0, "magnetic_order": "antiferromagnetic"}, "notes_on_the_results": {"notes": ["Part of Ga 4p lies far down, among the s bands, which pull its lower mark down to −12.7 eV, and can pull its centre too, which comes out at −5.46 eV, so neither is given as a value."]}, "run_times": {"this_property": ["Our DFT code, r²SCAN+rVV10 single point with density of states (28 atoms, 36 k-points, 324-point k-mesh for the density of states, spin-polarised): 15 min on 16 vCPUs (AMD EPYC)."]}}